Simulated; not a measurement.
{"reaction": "SiCl4 + Si2H6 → SiH3SiCl3 + SiH3Cl", "what": "Silylation in the gas: Cl on Si changes places with SiH3 on the Si of Si2H6.", "about": "One reaction of two uncharged molecules in the gas. The first is a precursor for atomic layer or chemical vapour deposition, a fragment of one or the product of its earlier exchanges, and the other a co-reactant, etchant, by-product or radical that it may meet. Such reactions run where doses overlap, and are only analogues of those on a surface. The reaction was listed by rule, so the same pair may react faster in another way, and its molecules may never have been made. Each is taken as a monomer, though some, such as BH3 and many of Al's, dimerise. Formulas show which atoms are joined, and no multiple bonds.", "method": {"program": "PySCF 2.15.1, in Gaussian basis sets with density fitting. Elements beyond Kr have scalar-relativistic core potentials, and lighter ones no relativity.", "search": "The learned potential OrbMol-v2 searched each molecule's shapes, conformers and spins. It sought the path from random guesses with the bonds half made, and by drawing the free molecules together, and followed each saddle down on both sides. Isomers of one complex are taken to interconvert freely.", "structures": "The lowest few forms of each molecule and the lowest path's saddles were relaxed in ωB97X-D3(BJ), in def2-TZVP with def2-SVP on C and H. So were that path's intermediates, and the reactants' complex and the deepest one where the potential binds them by over 34 kJ/mol, in one whole spin. That functional also gave the harmonic vibrations (by finite differences), the dipoles, the Mayer bond orders and the Hirshfeld charges, whose free atoms are spherical, spin-restricted Hartree–Fock ones.", "energies": "Single points on those structures in def2-TZVPD, with no counterpoise correction. ωB97M-V is the main method, and each molecule has the spin that is lowest in it. Open shells are unrestricted, and so is a singlet saddle, pair's complex or molecule with a partly filled d shell, where ωB97X-D3(BJ) finds that lower. Those states were tested for stability only in that functional, from which the others start. The d⁰ molecules of Cr, Ru and Os were tested too, unless a doubt says otherwise, but are taken as open shells only where all four functionals prefer that by 8 kJ/mol or more, since exact exchange favours it. Other singlet molecules are restricted and untested. r²SCAN has no exact exchange, and usually puts barriers too low. Spin–orbit coupling is left out, but for the levels of free O, OH and halogen atoms, which are from separate first-order PBE0 runs in our DFT code.", "CCSD(T)": "On restricted Hartree–Fock orbitals with a frozen core, in def2-TZVPP, plus MP2's change on going to def2-QZVPP. It isn't extrapolated to a complete basis. Transition metals' outer s and p shells, and the d shells of Ga to Br and In to I, are correlated in these valence bases with no counterpoise correction, which overbinds their saddles and complexes (by up to 26 kJ/mol, or 39%, in a few tests in MP2).", "thermal_terms": "Ideal gases at 1 bar, of rigid rotors with unscaled harmonic vibrations, each in one conformer. The entropy of modes under about 100 cm⁻¹ is damped by Grimme's formula. All the methods share these terms.", "rates": "Transition-state theory from the free reactants over each saddle, with Eckart's tunnelling. That is in series with their meeting, as hard spheres 5 Å across, and with the products' parting, by detailed balance with such a meeting (or for a single product, with its falling apart at kT/h). They're forward rates, in the limit of high pressure, with any complex in a steady state. An error of 10 kJ/mol changes one eightfold at 300 °C. The shared entropies' error can be tenfold too, and isn't in the spread."}, "known_errors": ["Against measurements on small molecules, ωB97M-V missed three of our five marks. Its reaction enthalpies are off by 7 kJ/mol on average (8%) in 27 cases with no transition metal, which passed, and by 20 (24%) in 14 with one, which missed. Its 16 rates of abstraction are off threefold on average, which passed. Its 12 other rates are off twentyfold, and their changes between like cases by 106%, which missed. The worst are its only two of transition metals: Ti(NMe2)4 with NH3 is ten million times too slow, for no known reason, and Fe(CO)4 with H2, which changes spin, 20,000 times too fast. Its 20 activation energies are off by 7 kJ/mol (42%), which missed. In that order CCSD(T), which lacks that Ti case, is off by 6%, 16%, elevenfold, eightfold and 21%. Four more cases have no calculated rate. Nearly all the rates are of silanes and germanes, and none is of Mo, W, Ru, Rh or Ir, nor of an exchange between centres, a silylation, an addition to an oxo or a transfer of O.", "In 47 random cases with a rate, most of them small, a separate search from other random starts gave one over ten times higher in 1 (2%), by 300,000 times, and over ten times lower in 2.", "DFT refines only the potential's lowest saddle for a stage, unless that fails. "], "molecules": {"SiCl4": {"spin": "singlet", "reacting_bonds": ["Si–Cl 2.02 Å, order 1.25"], "charges_e": ["Si +0.34"], "dipole_D": 0.01, "symmetry_number": 12}, "Si2H6": {"spin": "singlet", "reacting_bonds": ["Si–Si 2.33 Å, order 0.95"], "charges_e": ["Si +0.20"], "dipole_D": 0.0, "symmetry_number": 6}, "SiH3SiCl3": {"spin": "singlet", "reacting_bonds": ["Si–Si 2.31 Å, order 0.94"], "charges_e": ["Si +0.26"], "dipole_D": 1.57, "symmetry_number": 3}, "SiH3Cl": {"spin": "singlet", "reacting_bonds": ["Si–Cl 2.05 Å, order 1.13"], "charges_e": ["Si +0.34"], "dipole_D": 1.34, "symmetry_number": 3}}, "reaction_enthalpy_at_298_K_kJ_mol": {"ωB97M-V": -1.9, "PW6B95-D3(BJ)": -3.3, "PBE0-D3(BJ)": -2.3, "r²SCAN-D4": 0.1, "CCSD(T)": -1.7, "range": "3.4 kJ/mol, of values near zero", "signs": "too near zero to tell"}, "of_which_zero_point_kJ_mol": 1.9, "reaction_entropy_at_298_K_J_mol_K": 18.6, "ωB97M-V_reaction_free_energy_at_1_bar_kJ_mol": {"100 °C": -8.5, "200 °C": -9.8, "300 °C": -10.9, "400 °C": -12.0}, "paths": [{"whole_spin": "singlet", "tries": 192, "path": "The lowest found. A lower one may exist.", "stages": [{"saddle_between": "the reactants' complex and the products' complex, by descents in DFT", "imaginary_mode_cm-1": "277i", "enthalpy_over_the_free_reactants_at_298_K_kJ_mol": {"ωB97M-V": 260.0, "PW6B95-D3(BJ)": 238.4, "PBE0-D3(BJ)": 238.8, "r²SCAN-D4": 249.4, "CCSD(T)": 279.3, "range": "40.9 kJ/mol, 16% of their mean size", "signs": "agree"}, "of_which_zero_point_kJ_mol": 7.1, "entropy_at_298_K_J_mol_K": -159.0, "parting": ["Si–Cl 2.31 Å, order 0.69", "Si–Si 2.51 Å, order 0.53"], "forming": ["Si–Si 2.53 Å, order 0.56", "Si–Cl 2.46 Å, order 0.48"], "other_bonds_between_the_two": ["Si–Si 2.81 Å, order 0.29"], "charge_on_the_first_reactants_atoms_e": -0.16, "structure_Å": "Cl 0.00 0.00 0.00; Si 1.77 0.88 0.76; Cl 2.66 -0.84 1.41; Cl 3.20 2.19 2.02; Cl 2.62 1.49 -1.00; Si 0.07 2.67 1.31; H 0.37 3.78 2.26; H -1.35 2.28 1.39; H 0.50 3.15 -0.02; Si 1.19 1.76 3.37; H 1.67 0.39 3.62; H -0.29 1.71 3.60; H 1.68 2.81 4.27"}]}], "rates": {"°C": [100, 200, 300, 400], "log10_rate_constant_cm3_per_molecule_and_s": {"ωB97M-V": [-51.1, -43.3, -38.1, -34.5], "PW6B95-D3(BJ)": [-48.1, -40.9, -36.2, -32.8], "PBE0-D3(BJ)": [-48.2, -40.9, -36.2, -32.9], "r²SCAN-D4": [-49.6, -42.1, -37.2, -33.7], "CCSD(T)": [-53.8, -45.4, -39.9, -36.0], "range": [5.7, 4.5, 3.7, 3.2]}, "ωB97M-V_log10_chance_per_collision": [-41.6, -33.9, -28.8, -25.1], "ωB97M-V_limited_at_300_°C_by": "a saddle", "ωB97M-V_tunnelling_factor_at_the_highest_saddle": [1.0, 1.0, 1.0, 1.0]}, "run_times": ["search over shapes, conformers and spins, with the learned potential OrbMol-v2, 4 runs (5 to 8 atoms): 10 to 17 s each on 4 vCPUs (AMD EPYC, Intel Xeon).", "ωB97X-D3(BJ) relaxations and vibrations, and single points in four functionals, in PySCF, 2 runs (5 to 8 atoms): 105 to 130 s each on 8 vCPUs (AMD EPYC).", "ωB97X-D3(BJ) relaxations and vibrations, and single points in four functionals, in PySCF, 2 runs (5 to 8 atoms): 37 to 60 s each on 4 vCPUs (AMD EPYC).", "search for a reaction's path, with the learned potential OrbMol-v2, 2 runs (13 atoms): 326 to 346 s each on 16 vCPUs (AMD EPYC, Intel Xeon).", "ωB97X-D3(BJ) saddle search and vibrations, and single points in four functionals, in PySCF (13 atoms): 3,003 s on 8 vCPUs (AMD EPYC).", "CCSD(T) in a triple-zeta basis, and MP2 in that and a quadruple-zeta one, in PySCF (13 atoms): 1,751 s on 16 vCPUs (AMD EPYC).", "CCSD(T) in a triple-zeta basis, and MP2 in that and a quadruple-zeta one, in PySCF, 2 runs (5 to 8 atoms): 164 to 326 s each on 8 vCPUs (AMD EPYC).", "CCSD(T) in a triple-zeta basis, and MP2 in that and a quadruple-zeta one, in PySCF, 2 runs (5 to 8 atoms): 24 to 59 s each on 4 vCPUs (AMD EPYC)."]}